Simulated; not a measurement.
{"formula": "SrOsO4", "space_group": "Pbcm", "property": "plasma frequency and Fermi velocity", "method": {"name": "r²SCAN", "program": "The DFT code and BoltzTraP2 26.3.1", "known_error": "In our tests on 28 metals, its plasma frequencies missed the measured ones by 13% in the median and were mostly too high, most of all in the magnets Fe and FeSn, at 1.7 and 2.6 times the measured."}, "notes": ["BoltzTraP2 interpolated the bands from 545 irreducible k-points. The sums over the Fermi surface are at 300 K, without spin–orbit coupling. The plasma frequency is Drude's, unscreened. All electrons are taken to have one mean free path λ, which isn't calculated. Correlations that make electrons heavier are left out.", "These are the figures of the magnetic order that is given, and can change much with that order.", "The remaining notes are on the crystal's structure and ground state.", "Without a U, r²SCAN can turn an insulating oxide or halide with moments into a metal.", "The magnetic orders were compared without spin–orbit coupling, which is strong on Os, and can change which is lowest.", "r²SCAN can give a metal moments that are too large, or that the real one lacks, and can choose the wrong order."], "caution": "Some of these results are doubtful; see the notes after them.", "values": {"plasma_frequency_eV": 0.52, "rms_fermi_velocity_1e5_m_per_s": 0.97, "resistivity_times_mean_free_path_1e-16_ohm_m2": 201, "lowest_plasma_frequency_eV": 0.43, "highest_plasma_frequency_eV": 0.57, "resistivity_times_mean_free_path_along_best_axis_1e-16_ohm_m2": 176, "resistivity_times_mean_free_path_along_worst_axis_1e-16_ohm_m2": 234}, "structure": {"cell": {"a": 5.446, "b": 7.441, "c": 7.393}, "sites": [["Sr", "4d", 0.4734, 0.19, 0.25], ["Os", "4a", 0, 0, 0], ["O", "4c", 0.138, 0.25, 0], ["O", "4d", 0.1093, 0.5224, 0.25], ["O", "8e", 0.3025, 0.5781, 0.5723]], "relaxed_in": "r²SCAN", "starting_structure": "a guess, made by putting other elements into another crystal's structure, and relaxing or resizing it with learned potentials"}, "ground_state": {"method": "r²SCAN", "program": "dft", "energy_above_hull_meV_per_atom": 1, "magnetic_order": "antiferromagnetic"}, "notes_on_the_results": {"notes": ["The plasma frequency is 0.57 eV along a, 0.56 along c and 0.43 along b, with a root mean square of 0.52. On their own k-mesh, these sums have 0.14 states per eV and atom at the Fermi level.", "The resistivity times λ is 176 × 10⁻¹⁶ Ω m² along a, 201 along c and 234 along b, with a harmonic mean of 201.", "In this method it has few carriers, whose number rests on a slight overlap of the bands, so these figures are only rough.", "The remaining notes are on the crystal's structure and ground state.", "Learned potentials relaxed some other structures of this formula and put them higher, and DFT didn't calculate them, so one may still be lower."]}, "run_times": {"this_property": ["r²SCAN single point with band energies, 5 runs (24 atoms, 300 k-points, spin-polarised): from 46 s (bands at 78 k-points) to 2.5 min (bands at 320 k-points) on 16 vCPUs (Intel Xeon), summing to 8.6 min.", "BoltzTraP2, band interpolation and Boltzmann transport, 3 runs (24 atoms, 14 bands): from 3 s (78 irreducible k-points) to 4 s (545 irreducible k-points) on 4 vCPUs (AMD EPYC), summing to 11 s.", "Together these used 2.3 vCPU-hours."]}}